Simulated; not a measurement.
{"series": "Thermal ALD from NiCp(NO) and Si3H8", "what_changes": "the film or its face", "about": "These values are gathered from the members' own records, and the series may have further members that aren't given here. A pair of members is compared in the methods that have both. The methods disagree on it if two put it in opposite orders, each by more than any stated margin, and it's otherwise too close to tell if one is within that margin. Signs are counted likewise. A percentage is null where the mean size is within the margin. Agreement between methods doesn't show that they're right.", "quantities": [{"quantity": "the lowest temperature at which the precursor by itself goes on depositing its metal, or a carbide, nitride, oxide or phosphide of it, in K", "methods_and_checks": ["Our own mean-field simulations of thermal ALD on one face of the film, every 25 °C from 50 to 650 °C, with rate constants from plane-wave DFT: rev-vdW-DF2's structures and vibrations, and each functional's single points. Doses are 10 Pa of the precursor for 2 s and 100 Pa of each co-reactant for 10 s. optB88-vdW is close kin to rev-vdW-DF2, and RPBE has no dispersion, which can give a molecule a false barrier to landing. The model has only the film's own surface and buries free carbon only where a quantity says so, so it can miss the decomposition that ends a real window. It assumes that by-products never return, so that an uphill cycle can run, that a dose of Si or B limits itself, and that just one layer of a compound film can react in a cycle, and mixes freely. It also assumes that H and a co-reactant's own species don't crowd the precursor's, though in DFT's layers they do. Many windows rest on that, so a note gives rev-vdW-DF2's value with shared crowding where it differs. Each cycle has its own list of steps, whose choice can change a carbon-bearing precursor's growth hundreds of times, and decide whether there is any. A full layer can jam, since a step's products need their whole size in it, which can give a false lack of growth. Growth can be very sensitive to those sizes: making one residue 7% smaller cut one cycle's a hundredfold, and giving fragments that differ only in H their own sizes, in place of one, moved some onsets by over 200 K, in several functionals alike. Growth counts as the film's where it's near its composition, the precursor doesn't go on depositing with its residues, and no one foreign solid stays favoured, with over one atom a nm² of its foreign elements on the face, through all the doses (in unlimited growth, the precursor's) of the last cycle, or of most of the last ones where they swing. One usually is after some dose, so a real film may be impure. Growth doesn't count as self-limited where a longer dose of the precursor, or of a co-reactant with Al or Zn, was found to raise the deposit steeply, to several layers. All four functionals put every checked deposition from a halide, a carbonyl or RuO4 too far uphill, by about half of its enthalpy's mean size, so a lack of growth, or etching, may be false even where they agree. This model missed our pass mark against published processes (70% of each outcome right, and temperatures within 50 K, better than guessing their median and 75% in order). So did an earlier version, whose cases guided its changes. It ran at its own doses, on flat faces, and is fitted to no case, but wasn't built blind to any. Growth counted, self-limited or not, at any temperature that the paper tried, unless one foreign solid stayed favoured. The figures are rev-vdW-DF2's. Its new cases are too few for a pass. Of 6 processes that grew the metal, it grew it in 3, but all of those are just old cases with one more dose. In 6 that grew an oxide or a nitride, it grew no metal, but nothing else either. For 7 precursors, its temperatures of decomposition were a mean 219 K from the published ones (42% of the absolute temperature; +162 K with its sign), or 120 K (23%; +40 K) if their carbon can become graphite, against 85 K for guessing their median. Many of the published ones are only upper bounds, and one is disputed. On the old cases, which are no test of the changes, it grew the metal in 19 of the 24 that did (RPBE in 4, and rev-vdW-DF2 in 2 if every adsorbate crowds every other), and wrongly in 3 of the 11 that didn't. It was off by 78 K (16%; +58 K) in 18 lowest reported temperatures of growth, against 47 K for guessing, and by 267 K (50%; +255 K) in 8 of decomposition, or 126 K (24%; +37 K) with graphite, against 86 K. Temperatures outside 50 to 650 °C count as those ends, and without graphite 9 of the 15 precursors didn't decompose below 650 °C. Most of the processes that grew the metal burn the ligands of Ru, Rh or Ir, and none confirms the model's growth from a chloride, or of a silicide or an aluminide. The model also missed our pass mark on published processes for Co, Cu, Ni, Pt, W and four nitrides, with no silicide or aluminide among them. They were listed beforehand, but the model was then changed after runs on closely related cycles, and a few weren't calculated. In rev-vdW-DF2 it grew the metal in 13 of 15 that did (7 if every adsorbate crowds every other, and 4 in RPBE), though two of those were only a Cu precursor's own decomposition. The count stayed at 13 until more of nitrogen's steps were added, which made it 14, but that came after these results had been seen, so the gain is no test. It grew the metal in just 2 of 12 more that had been set aside as poorer tests. It grew a conducting nitride in 2 of 10 that did, and only from 450 °C. Of 28 that gave an oxide, another nitride or nothing, it wrongly grew the conductor in 11 (4 with that crowding), and nothing in 14. With O₂ or O₃ as the only co-reactant, all 12 processes of Co, Cu, Ni and W really gave oxides, but it gave the metal in 7. It was off by a mean 122 K (23% of the absolute temperature; +89 K with its sign) in 11 lowest reported temperatures of growth, most of all on the nitrides, against 79 K for guessing their median. In 11 temperatures of decomposition, many only bounds and none on Cu or Ni, it was off by 264 K (51%; +264 K), or 135 K (26%; +84 K) with graphite, against 66 K. Those figures count as 650 °C the 2 that didn't grow below that, and the 7 that didn't decompose (1 with graphite)."], "members": [{"member": "NiSi(010)", "note": "With shared crowding, 848 K. Any metal from the precursor by itself grows at this compound face's rates, though it would soon cover the face, so such growth may be false. The precursor's carbon has no sink in the model's main runs, so any that stays shuts the face, and limits the growth by assumption. A lack of deposition by the precursor alone, or a window's upper end, is therefore no sign that it's stable. In the other limit, if its carbon can also become graphite with no barrier, which may be too easy, the precursor alone still stops up to 650 °C in rev-vdW-DF2. Other residues, or fragments that don't reach bare C, can still shut the face, so that is no sign of stability either.", "rev-vdW-DF2": 823.0, "r²SCAN+rVV10": 873.0, "optB88-vdW": 823.0, "RPBE": 823.0}, {"member": "NiSi(111)", "note": "No temperature can be given in rev-vdW-DF2, r²SCAN+rVV10, optB88-vdW and RPBE. With shared crowding, 823 K. The precursor's carbon has no sink in the model's main runs, so any that stays shuts the face, and limits the growth by assumption. A lack of deposition by the precursor alone, or a window's upper end, is therefore no sign that it's stable. In the other limit, if its carbon can also become graphite with no barrier, which may be too easy, the precursor alone still stops up to 650 °C in rev-vdW-DF2. Other residues, or fragments that don't reach bare C, can still shut the face, so that is no sign of stability either. Near or below the simulated amounts of N* and O*, DFT's layers rebuild the face or react, so their saturation is unsure, and a real face may go on reacting."}, {"member": "NiSi₂(111)", "note": "No temperature can be given in r²SCAN+rVV10, optB88-vdW and RPBE. Any metal from the precursor by itself grows at this compound face's rates, though it would soon cover the face, so such growth may be false. The precursor's carbon has no sink in the model's main runs, so any that stays shuts the face, and limits the growth by assumption. A lack of deposition by the precursor alone, or a window's upper end, is therefore no sign that it's stable. In the other limit, if its carbon can also become graphite with no barrier, which may be too easy, the precursor alone still stops up to 650 °C in rev-vdW-DF2. Other residues, or fragments that don't reach bare C, can still shut the face, so that is no sign of stability either. Near or below the simulated amounts of N* and O*, DFT's layers rebuild the face or react, so their saturation is unsure, and a real face may go on reacting.", "rev-vdW-DF2": 923.0}, {"member": "δ-Ni₂Si(100)", "note": "No temperature can be given in rev-vdW-DF2, r²SCAN+rVV10, optB88-vdW and RPBE. With shared crowding, 798 K. As the precursor lands, a ligand already lets go of much of its hold on the metal, so its binding includes that, and its first barriers aren't those of the whole molecule. Whether a search finds such a form is partly chance, and can make similar precursors' binding differ by over 2 eV. The precursor's carbon has no sink in the model's main runs, so any that stays shuts the face, and limits the growth by assumption. A lack of deposition by the precursor alone, or a window's upper end, is therefore no sign that it's stable. In the other limit, if its carbon can also become graphite with no barrier, which may be too easy, the precursor alone first goes on depositing at 475 °C in rev-vdW-DF2. Only bare C atoms and chains become graphite, so any other fragments can jam the face, and delay that by over 100 K."}]}, {"quantity": "the lowest temperature at which one dose of the precursor by itself leaves a C atom a nm² in broken ligands, in K", "methods_and_checks": ["Our own mean-field simulations of thermal ALD on one face of the film, every 25 °C from 50 to 650 °C, with rate constants from plane-wave DFT: rev-vdW-DF2's structures and vibrations, and each functional's single points. Doses are 10 Pa of the precursor for 2 s and 100 Pa of each co-reactant for 10 s. optB88-vdW is close kin to rev-vdW-DF2, and RPBE has no dispersion, which can give a molecule a false barrier to landing. The model has only the film's own surface and buries free carbon only where a quantity says so, so it can miss the decomposition that ends a real window. It assumes that by-products never return, so that an uphill cycle can run, that a dose of Si or B limits itself, and that just one layer of a compound film can react in a cycle, and mixes freely. It also assumes that H and a co-reactant's own species don't crowd the precursor's, though in DFT's layers they do. Many windows rest on that, so a note gives rev-vdW-DF2's value with shared crowding where it differs. Each cycle has its own list of steps, whose choice can change a carbon-bearing precursor's growth hundreds of times, and decide whether there is any. A full layer can jam, since a step's products need their whole size in it, which can give a false lack of growth. Growth can be very sensitive to those sizes: making one residue 7% smaller cut one cycle's a hundredfold, and giving fragments that differ only in H their own sizes, in place of one, moved some onsets by over 200 K, in several functionals alike. Growth counts as the film's where it's near its composition, the precursor doesn't go on depositing with its residues, and no one foreign solid stays favoured, with over one atom a nm² of its foreign elements on the face, through all the doses (in unlimited growth, the precursor's) of the last cycle, or of most of the last ones where they swing. One usually is after some dose, so a real film may be impure. Growth doesn't count as self-limited where a longer dose of the precursor, or of a co-reactant with Al or Zn, was found to raise the deposit steeply, to several layers. All four functionals put every checked deposition from a halide, a carbonyl or RuO4 too far uphill, by about half of its enthalpy's mean size, so a lack of growth, or etching, may be false even where they agree. This model missed our pass mark against published processes (70% of each outcome right, and temperatures within 50 K, better than guessing their median and 75% in order). So did an earlier version, whose cases guided its changes. It ran at its own doses, on flat faces, and is fitted to no case, but wasn't built blind to any. Growth counted, self-limited or not, at any temperature that the paper tried, unless one foreign solid stayed favoured. The figures are rev-vdW-DF2's. Its new cases are too few for a pass. Of 6 processes that grew the metal, it grew it in 3, but all of those are just old cases with one more dose. In 6 that grew an oxide or a nitride, it grew no metal, but nothing else either. For 7 precursors, its temperatures of decomposition were a mean 219 K from the published ones (42% of the absolute temperature; +162 K with its sign), or 120 K (23%; +40 K) if their carbon can become graphite, against 85 K for guessing their median. Many of the published ones are only upper bounds, and one is disputed. On the old cases, which are no test of the changes, it grew the metal in 19 of the 24 that did (RPBE in 4, and rev-vdW-DF2 in 2 if every adsorbate crowds every other), and wrongly in 3 of the 11 that didn't. It was off by 78 K (16%; +58 K) in 18 lowest reported temperatures of growth, against 47 K for guessing, and by 267 K (50%; +255 K) in 8 of decomposition, or 126 K (24%; +37 K) with graphite, against 86 K. Temperatures outside 50 to 650 °C count as those ends, and without graphite 9 of the 15 precursors didn't decompose below 650 °C. Most of the processes that grew the metal burn the ligands of Ru, Rh or Ir, and none confirms the model's growth from a chloride, or of a silicide or an aluminide. The model also missed our pass mark on published processes for Co, Cu, Ni, Pt, W and four nitrides, with no silicide or aluminide among them. They were listed beforehand, but the model was then changed after runs on closely related cycles, and a few weren't calculated. In rev-vdW-DF2 it grew the metal in 13 of 15 that did (7 if every adsorbate crowds every other, and 4 in RPBE), though two of those were only a Cu precursor's own decomposition. The count stayed at 13 until more of nitrogen's steps were added, which made it 14, but that came after these results had been seen, so the gain is no test. It grew the metal in just 2 of 12 more that had been set aside as poorer tests. It grew a conducting nitride in 2 of 10 that did, and only from 450 °C. Of 28 that gave an oxide, another nitride or nothing, it wrongly grew the conductor in 11 (4 with that crowding), and nothing in 14. With O₂ or O₃ as the only co-reactant, all 12 processes of Co, Cu, Ni and W really gave oxides, but it gave the metal in 7. It was off by a mean 122 K (23% of the absolute temperature; +89 K with its sign) in 11 lowest reported temperatures of growth, most of all on the nitrides, against 79 K for guessing their median. In 11 temperatures of decomposition, many only bounds and none on Cu or Ni, it was off by 264 K (51%; +264 K), or 135 K (26%; +84 K) with graphite, against 66 K. Those figures count as 650 °C the 2 that didn't grow below that, and the 7 that didn't decompose (1 with graphite)."], "members": [{"member": "NiSi(010)", "note": "Perhaps lower in rev-vdW-DF2, r²SCAN+rVV10, optB88-vdW and RPBE. With shared crowding, 498 K. Any metal from the precursor by itself grows at this compound face's rates, though it would soon cover the face, so such growth may be false. The precursor's carbon has no sink in the model's main runs, so any that stays shuts the face, and limits the growth by assumption. A lack of deposition by the precursor alone, or a window's upper end, is therefore no sign that it's stable. In the other limit, if its carbon can also become graphite with no barrier, which may be too easy, the precursor alone still stops up to 650 °C in rev-vdW-DF2. Other residues, or fragments that don't reach bare C, can still shut the face, so that is no sign of stability either.", "rev-vdW-DF2": 323.0, "r²SCAN+rVV10": 323.0, "optB88-vdW": 323.0, "RPBE": 323.0}, {"member": "NiSi(111)", "note": "With shared crowding, 548 K. The precursor's carbon has no sink in the model's main runs, so any that stays shuts the face, and limits the growth by assumption. A lack of deposition by the precursor alone, or a window's upper end, is therefore no sign that it's stable. In the other limit, if its carbon can also become graphite with no barrier, which may be too easy, the precursor alone still stops up to 650 °C in rev-vdW-DF2. Other residues, or fragments that don't reach bare C, can still shut the face, so that is no sign of stability either. Near or below the simulated amounts of N* and O*, DFT's layers rebuild the face or react, so their saturation is unsure, and a real face may go on reacting.", "rev-vdW-DF2": 373.0, "r²SCAN+rVV10": 373.0, "optB88-vdW": 373.0, "RPBE": 448.0}, {"member": "NiSi₂(111)", "note": "Perhaps lower in rev-vdW-DF2, r²SCAN+rVV10 and optB88-vdW. With shared crowding, 498 K. Any metal from the precursor by itself grows at this compound face's rates, though it would soon cover the face, so such growth may be false. The precursor's carbon has no sink in the model's main runs, so any that stays shuts the face, and limits the growth by assumption. A lack of deposition by the precursor alone, or a window's upper end, is therefore no sign that it's stable. In the other limit, if its carbon can also become graphite with no barrier, which may be too easy, the precursor alone still stops up to 650 °C in rev-vdW-DF2. Other residues, or fragments that don't reach bare C, can still shut the face, so that is no sign of stability either. Near or below the simulated amounts of N* and O*, DFT's layers rebuild the face or react, so their saturation is unsure, and a real face may go on reacting.", "rev-vdW-DF2": 323.0, "r²SCAN+rVV10": 323.0, "optB88-vdW": 323.0, "RPBE": 548.0}, {"member": "δ-Ni₂Si(100)", "note": "With shared crowding, 473 K. As the precursor lands, a ligand already lets go of much of its hold on the metal, so its binding includes that, and its first barriers aren't those of the whole molecule. Whether a search finds such a form is partly chance, and can make similar precursors' binding differ by over 2 eV. The precursor's carbon has no sink in the model's main runs, so any that stays shuts the face, and limits the growth by assumption. A lack of deposition by the precursor alone, or a window's upper end, is therefore no sign that it's stable. In the other limit, if its carbon can also become graphite with no barrier, which may be too easy, the precursor alone first goes on depositing at 475 °C in rev-vdW-DF2. Only bare C atoms and chains become graphite, so any other fragments can jam the face, and delay that by over 100 K.", "rev-vdW-DF2": 398.0, "r²SCAN+rVV10": 423.0, "optB88-vdW": 373.0, "RPBE": 373.0}], "agreement": {"margin": 25.0, "all methods but RPBE": {"on_each_member's_sign": {"agree": 4, "disagree": 0}, "on_each_pair's_order": {"agree": 4, "disagree": 0, "too_close_to_tell": 2}}, "all methods": {"on_each_member's_sign": {"agree": 4, "disagree": 0}, "on_each_pair's_order": {"agree": 2, "disagree": 3, "too_close_to_tell": 1}}, "r²SCAN+rVV10 against rev-vdW-DF2": {"on_each_member's_sign": {"agree": 4, "disagree": 0}, "on_each_pair's_order": {"agree": 4, "disagree": 0, "too_close_to_tell": 2}, "mean_difference": 6.25, "mean_absolute_difference_as_percent_of_the_mean_size": 1.8, "mean_absolute_difference_in_changes_between_members_as_percent_of_their_mean_size": 27.3}, "optB88-vdW against rev-vdW-DF2": {"on_each_member's_sign": {"agree": 4, "disagree": 0}, "on_each_pair's_order": {"agree": 4, "disagree": 0, "too_close_to_tell": 2}, "mean_difference": -6.25, "mean_absolute_difference_as_percent_of_the_mean_size": 1.8, "mean_absolute_difference_in_changes_between_members_as_percent_of_their_mean_size": 27.3}, "RPBE against rev-vdW-DF2": {"on_each_member's_sign": {"agree": 4, "disagree": 0}, "on_each_pair's_order": {"agree": 2, "disagree": 2, "too_close_to_tell": 2}, "mean_difference": 68.8, "mean_absolute_difference_as_percent_of_the_mean_size": 22.9, "mean_absolute_difference_in_changes_between_members_as_percent_of_their_mean_size": 300.0}}}, {"quantity": "the lowest temperature at which the precursor by itself goes on depositing if its carbon can also become graphite with no barrier, in K", "methods_and_checks": ["Our own mean-field simulations of thermal ALD on one face of the film, every 25 °C from 50 to 650 °C, with rate constants from plane-wave DFT: rev-vdW-DF2's structures and vibrations, and each functional's single points. Doses are 10 Pa of the precursor for 2 s and 100 Pa of each co-reactant for 10 s. optB88-vdW is close kin to rev-vdW-DF2, and RPBE has no dispersion, which can give a molecule a false barrier to landing. The model has only the film's own surface and buries free carbon only where a quantity says so, so it can miss the decomposition that ends a real window. It assumes that by-products never return, so that an uphill cycle can run, that a dose of Si or B limits itself, and that just one layer of a compound film can react in a cycle, and mixes freely. It also assumes that H and a co-reactant's own species don't crowd the precursor's, though in DFT's layers they do. Many windows rest on that, so a note gives rev-vdW-DF2's value with shared crowding where it differs. Each cycle has its own list of steps, whose choice can change a carbon-bearing precursor's growth hundreds of times, and decide whether there is any. A full layer can jam, since a step's products need their whole size in it, which can give a false lack of growth. Growth can be very sensitive to those sizes: making one residue 7% smaller cut one cycle's a hundredfold, and giving fragments that differ only in H their own sizes, in place of one, moved some onsets by over 200 K, in several functionals alike. Growth counts as the film's where it's near its composition, the precursor doesn't go on depositing with its residues, and no one foreign solid stays favoured, with over one atom a nm² of its foreign elements on the face, through all the doses (in unlimited growth, the precursor's) of the last cycle, or of most of the last ones where they swing. One usually is after some dose, so a real film may be impure. Growth doesn't count as self-limited where a longer dose of the precursor, or of a co-reactant with Al or Zn, was found to raise the deposit steeply, to several layers. All four functionals put every checked deposition from a halide, a carbonyl or RuO4 too far uphill, by about half of its enthalpy's mean size, so a lack of growth, or etching, may be false even where they agree. This model missed our pass mark against published processes (70% of each outcome right, and temperatures within 50 K, better than guessing their median and 75% in order). So did an earlier version, whose cases guided its changes. It ran at its own doses, on flat faces, and is fitted to no case, but wasn't built blind to any. Growth counted, self-limited or not, at any temperature that the paper tried, unless one foreign solid stayed favoured. The figures are rev-vdW-DF2's. Its new cases are too few for a pass. Of 6 processes that grew the metal, it grew it in 3, but all of those are just old cases with one more dose. In 6 that grew an oxide or a nitride, it grew no metal, but nothing else either. For 7 precursors, its temperatures of decomposition were a mean 219 K from the published ones (42% of the absolute temperature; +162 K with its sign), or 120 K (23%; +40 K) if their carbon can become graphite, against 85 K for guessing their median. Many of the published ones are only upper bounds, and one is disputed. On the old cases, which are no test of the changes, it grew the metal in 19 of the 24 that did (RPBE in 4, and rev-vdW-DF2 in 2 if every adsorbate crowds every other), and wrongly in 3 of the 11 that didn't. It was off by 78 K (16%; +58 K) in 18 lowest reported temperatures of growth, against 47 K for guessing, and by 267 K (50%; +255 K) in 8 of decomposition, or 126 K (24%; +37 K) with graphite, against 86 K. Temperatures outside 50 to 650 °C count as those ends, and without graphite 9 of the 15 precursors didn't decompose below 650 °C. Most of the processes that grew the metal burn the ligands of Ru, Rh or Ir, and none confirms the model's growth from a chloride, or of a silicide or an aluminide. The model also missed our pass mark on published processes for Co, Cu, Ni, Pt, W and four nitrides, with no silicide or aluminide among them. They were listed beforehand, but the model was then changed after runs on closely related cycles, and a few weren't calculated. In rev-vdW-DF2 it grew the metal in 13 of 15 that did (7 if every adsorbate crowds every other, and 4 in RPBE), though two of those were only a Cu precursor's own decomposition. The count stayed at 13 until more of nitrogen's steps were added, which made it 14, but that came after these results had been seen, so the gain is no test. It grew the metal in just 2 of 12 more that had been set aside as poorer tests. It grew a conducting nitride in 2 of 10 that did, and only from 450 °C. Of 28 that gave an oxide, another nitride or nothing, it wrongly grew the conductor in 11 (4 with that crowding), and nothing in 14. With O₂ or O₃ as the only co-reactant, all 12 processes of Co, Cu, Ni and W really gave oxides, but it gave the metal in 7. It was off by a mean 122 K (23% of the absolute temperature; +89 K with its sign) in 11 lowest reported temperatures of growth, most of all on the nitrides, against 79 K for guessing their median. In 11 temperatures of decomposition, many only bounds and none on Cu or Ni, it was off by 264 K (51%; +264 K), or 135 K (26%; +84 K) with graphite, against 66 K. Those figures count as 650 °C the 2 that didn't grow below that, and the 7 that didn't decompose (1 with graphite)."], "members": [{"member": "NiSi(010)", "note": "No temperature can be given in rev-vdW-DF2, r²SCAN+rVV10, optB88-vdW and RPBE. Any metal from the precursor by itself grows at this compound face's rates, though it would soon cover the face, so such growth may be false. The precursor's carbon has no sink in the model's main runs, so any that stays shuts the face, and limits the growth by assumption. A lack of deposition by the precursor alone, or a window's upper end, is therefore no sign that it's stable. In the other limit, if its carbon can also become graphite with no barrier, which may be too easy, the precursor alone still stops up to 650 °C in rev-vdW-DF2. Other residues, or fragments that don't reach bare C, can still shut the face, so that is no sign of stability either."}, {"member": "NiSi(111)", "note": "No temperature can be given in rev-vdW-DF2, r²SCAN+rVV10, optB88-vdW and RPBE. With shared crowding, 798 K. The precursor's carbon has no sink in the model's main runs, so any that stays shuts the face, and limits the growth by assumption. A lack of deposition by the precursor alone, or a window's upper end, is therefore no sign that it's stable. In the other limit, if its carbon can also become graphite with no barrier, which may be too easy, the precursor alone still stops up to 650 °C in rev-vdW-DF2. Other residues, or fragments that don't reach bare C, can still shut the face, so that is no sign of stability either. Near or below the simulated amounts of N* and O*, DFT's layers rebuild the face or react, so their saturation is unsure, and a real face may go on reacting."}, {"member": "NiSi₂(111)", "note": "No temperature can be given in rev-vdW-DF2, optB88-vdW and RPBE. With shared crowding, 898 K. Any metal from the precursor by itself grows at this compound face's rates, though it would soon cover the face, so such growth may be false. The precursor's carbon has no sink in the model's main runs, so any that stays shuts the face, and limits the growth by assumption. A lack of deposition by the precursor alone, or a window's upper end, is therefore no sign that it's stable. In the other limit, if its carbon can also become graphite with no barrier, which may be too easy, the precursor alone still stops up to 650 °C in rev-vdW-DF2. Other residues, or fragments that don't reach bare C, can still shut the face, so that is no sign of stability either. Near or below the simulated amounts of N* and O*, DFT's layers rebuild the face or react, so their saturation is unsure, and a real face may go on reacting.", "r²SCAN+rVV10": 923.0}, {"member": "δ-Ni₂Si(100)", "note": "With shared crowding, 723 K. As the precursor lands, a ligand already lets go of much of its hold on the metal, so its binding includes that, and its first barriers aren't those of the whole molecule. Whether a search finds such a form is partly chance, and can make similar precursors' binding differ by over 2 eV. The precursor's carbon has no sink in the model's main runs, so any that stays shuts the face, and limits the growth by assumption. A lack of deposition by the precursor alone, or a window's upper end, is therefore no sign that it's stable. In the other limit, if its carbon can also become graphite with no barrier, which may be too easy, the precursor alone first goes on depositing at 475 °C in rev-vdW-DF2. Only bare C atoms and chains become graphite, so any other fragments can jam the face, and delay that by over 100 K.", "rev-vdW-DF2": 748.0, "r²SCAN+rVV10": 748.0, "optB88-vdW": 748.0, "RPBE": 698.0}]}, {"quantity": "the width of the film's window of self-limited growth up to 400 °C, in K (25 for each temperature in it)", "methods_and_checks": ["Our own mean-field simulations of thermal ALD on one face of the film, every 25 °C from 50 to 650 °C, with rate constants from plane-wave DFT: rev-vdW-DF2's structures and vibrations, and each functional's single points. Doses are 10 Pa of the precursor for 2 s and 100 Pa of each co-reactant for 10 s. optB88-vdW is close kin to rev-vdW-DF2, and RPBE has no dispersion, which can give a molecule a false barrier to landing. The model has only the film's own surface and buries free carbon only where a quantity says so, so it can miss the decomposition that ends a real window. It assumes that by-products never return, so that an uphill cycle can run, that a dose of Si or B limits itself, and that just one layer of a compound film can react in a cycle, and mixes freely. It also assumes that H and a co-reactant's own species don't crowd the precursor's, though in DFT's layers they do. Many windows rest on that, so a note gives rev-vdW-DF2's value with shared crowding where it differs. Each cycle has its own list of steps, whose choice can change a carbon-bearing precursor's growth hundreds of times, and decide whether there is any. A full layer can jam, since a step's products need their whole size in it, which can give a false lack of growth. Growth can be very sensitive to those sizes: making one residue 7% smaller cut one cycle's a hundredfold, and giving fragments that differ only in H their own sizes, in place of one, moved some onsets by over 200 K, in several functionals alike. Growth counts as the film's where it's near its composition, the precursor doesn't go on depositing with its residues, and no one foreign solid stays favoured, with over one atom a nm² of its foreign elements on the face, through all the doses (in unlimited growth, the precursor's) of the last cycle, or of most of the last ones where they swing. One usually is after some dose, so a real film may be impure. Growth doesn't count as self-limited where a longer dose of the precursor, or of a co-reactant with Al or Zn, was found to raise the deposit steeply, to several layers. All four functionals put every checked deposition from a halide, a carbonyl or RuO4 too far uphill, by about half of its enthalpy's mean size, so a lack of growth, or etching, may be false even where they agree. This model missed our pass mark against published processes (70% of each outcome right, and temperatures within 50 K, better than guessing their median and 75% in order). So did an earlier version, whose cases guided its changes. It ran at its own doses, on flat faces, and is fitted to no case, but wasn't built blind to any. Growth counted, self-limited or not, at any temperature that the paper tried, unless one foreign solid stayed favoured. The figures are rev-vdW-DF2's. Its new cases are too few for a pass. Of 6 processes that grew the metal, it grew it in 3, but all of those are just old cases with one more dose. In 6 that grew an oxide or a nitride, it grew no metal, but nothing else either. For 7 precursors, its temperatures of decomposition were a mean 219 K from the published ones (42% of the absolute temperature; +162 K with its sign), or 120 K (23%; +40 K) if their carbon can become graphite, against 85 K for guessing their median. Many of the published ones are only upper bounds, and one is disputed. On the old cases, which are no test of the changes, it grew the metal in 19 of the 24 that did (RPBE in 4, and rev-vdW-DF2 in 2 if every adsorbate crowds every other), and wrongly in 3 of the 11 that didn't. It was off by 78 K (16%; +58 K) in 18 lowest reported temperatures of growth, against 47 K for guessing, and by 267 K (50%; +255 K) in 8 of decomposition, or 126 K (24%; +37 K) with graphite, against 86 K. Temperatures outside 50 to 650 °C count as those ends, and without graphite 9 of the 15 precursors didn't decompose below 650 °C. Most of the processes that grew the metal burn the ligands of Ru, Rh or Ir, and none confirms the model's growth from a chloride, or of a silicide or an aluminide. The model also missed our pass mark on published processes for Co, Cu, Ni, Pt, W and four nitrides, with no silicide or aluminide among them. They were listed beforehand, but the model was then changed after runs on closely related cycles, and a few weren't calculated. In rev-vdW-DF2 it grew the metal in 13 of 15 that did (7 if every adsorbate crowds every other, and 4 in RPBE), though two of those were only a Cu precursor's own decomposition. The count stayed at 13 until more of nitrogen's steps were added, which made it 14, but that came after these results had been seen, so the gain is no test. It grew the metal in just 2 of 12 more that had been set aside as poorer tests. It grew a conducting nitride in 2 of 10 that did, and only from 450 °C. Of 28 that gave an oxide, another nitride or nothing, it wrongly grew the conductor in 11 (4 with that crowding), and nothing in 14. With O₂ or O₃ as the only co-reactant, all 12 processes of Co, Cu, Ni and W really gave oxides, but it gave the metal in 7. It was off by a mean 122 K (23% of the absolute temperature; +89 K with its sign) in 11 lowest reported temperatures of growth, most of all on the nitrides, against 79 K for guessing their median. In 11 temperatures of decomposition, many only bounds and none on Cu or Ni, it was off by 264 K (51%; +264 K), or 135 K (26%; +84 K) with graphite, against 66 K. Those figures count as 650 °C the 2 that didn't grow below that, and the 7 that didn't decompose (1 with graphite)."], "members": [{"member": "NiSi(010)", "note": "Any metal from the precursor by itself grows at this compound face's rates, though it would soon cover the face, so such growth may be false. The precursor's carbon has no sink in the model's main runs, so any that stays shuts the face, and limits the growth by assumption. A lack of deposition by the precursor alone, or a window's upper end, is therefore no sign that it's stable. In the other limit, if its carbon can also become graphite with no barrier, which may be too easy, the precursor alone still stops up to 650 °C in rev-vdW-DF2. Other residues, or fragments that don't reach bare C, can still shut the face, so that is no sign of stability either.", "rev-vdW-DF2": 0.0, "r²SCAN+rVV10": 0.0, "optB88-vdW": 0.0, "RPBE": 0.0}, {"member": "NiSi(111)", "note": "The precursor's carbon has no sink in the model's main runs, so any that stays shuts the face, and limits the growth by assumption. A lack of deposition by the precursor alone, or a window's upper end, is therefore no sign that it's stable. In the other limit, if its carbon can also become graphite with no barrier, which may be too easy, the precursor alone still stops up to 650 °C in rev-vdW-DF2. Other residues, or fragments that don't reach bare C, can still shut the face, so that is no sign of stability either. Near or below the simulated amounts of N* and O*, DFT's layers rebuild the face or react, so their saturation is unsure, and a real face may go on reacting.", "rev-vdW-DF2": 0.0, "r²SCAN+rVV10": 0.0, "optB88-vdW": 0.0, "RPBE": 0.0}, {"member": "NiSi₂(111)", "note": "Any metal from the precursor by itself grows at this compound face's rates, though it would soon cover the face, so such growth may be false. The precursor's carbon has no sink in the model's main runs, so any that stays shuts the face, and limits the growth by assumption. A lack of deposition by the precursor alone, or a window's upper end, is therefore no sign that it's stable. In the other limit, if its carbon can also become graphite with no barrier, which may be too easy, the precursor alone still stops up to 650 °C in rev-vdW-DF2. Other residues, or fragments that don't reach bare C, can still shut the face, so that is no sign of stability either. At 325 °C in optB88-vdW the cycles don't settle, but swing, and their mean is given. Such swings need the model's uniform layer, and may not be real. Near or below the simulated amounts of N* and O*, DFT's layers rebuild the face or react, so their saturation is unsure, and a real face may go on reacting.", "rev-vdW-DF2": 0.0, "r²SCAN+rVV10": 0.0, "optB88-vdW": 0.0, "RPBE": 0.0}, {"member": "δ-Ni₂Si(100)", "note": "As the precursor lands, a ligand already lets go of much of its hold on the metal, so its binding includes that, and its first barriers aren't those of the whole molecule. Whether a search finds such a form is partly chance, and can make similar precursors' binding differ by over 2 eV. The precursor's carbon has no sink in the model's main runs, so any that stays shuts the face, and limits the growth by assumption. A lack of deposition by the precursor alone, or a window's upper end, is therefore no sign that it's stable. In the other limit, if its carbon can also become graphite with no barrier, which may be too easy, the precursor alone first goes on depositing at 475 °C in rev-vdW-DF2. Only bare C atoms and chains become graphite, so any other fragments can jam the face, and delay that by over 100 K. Near or below the simulated amounts of Si*, DFT's layers rebuild the face or react, so their saturation is unsure, and a real face may go on reacting.", "rev-vdW-DF2": 0.0, "r²SCAN+rVV10": 0.0, "optB88-vdW": 0.0, "RPBE": 0.0}], "agreement": {"margin": 25.0, "all methods but RPBE": {"on_each_member's_sign": {"agree": 0, "disagree": 0, "too_close_to_tell": 4}, "on_each_pair's_order": {"agree": 0, "disagree": 0, "too_close_to_tell": 6}}, "all methods": {"on_each_member's_sign": {"agree": 0, "disagree": 0, "too_close_to_tell": 4}, "on_each_pair's_order": {"agree": 0, "disagree": 0, "too_close_to_tell": 6}}, "r²SCAN+rVV10 against rev-vdW-DF2": {"on_each_member's_sign": {"agree": 0, "disagree": 0, "too_close_to_tell": 4}, "on_each_pair's_order": {"agree": 0, "disagree": 0, "too_close_to_tell": 6}, "mean_difference": 0.0, "mean_absolute_difference_as_percent_of_the_mean_size": null, "mean_absolute_difference_in_changes_between_members_as_percent_of_their_mean_size": null}, "optB88-vdW against rev-vdW-DF2": {"on_each_member's_sign": {"agree": 0, "disagree": 0, "too_close_to_tell": 4}, "on_each_pair's_order": {"agree": 0, "disagree": 0, "too_close_to_tell": 6}, "mean_difference": 0.0, "mean_absolute_difference_as_percent_of_the_mean_size": null, "mean_absolute_difference_in_changes_between_members_as_percent_of_their_mean_size": null}, "RPBE against rev-vdW-DF2": {"on_each_member's_sign": {"agree": 0, "disagree": 0, "too_close_to_tell": 4}, "on_each_pair's_order": {"agree": 0, "disagree": 0, "too_close_to_tell": 6}, "mean_difference": 0.0, "mean_absolute_difference_as_percent_of_the_mean_size": null, "mean_absolute_difference_in_changes_between_members_as_percent_of_their_mean_size": null}}}]}